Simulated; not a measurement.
{"property": "nucleation of a metal on a surface: a small cluster, flat against heaped", "metal": "Nb", "atoms": 5, "substrate": "hydroxylated monoclinic HfO₂(-111), with 2.3 terminal OH and 2.3 bridging OH per nm²", "series": ["Nb clusters on hydroxylated monoclinic HfO₂(-111), with 2.3 terminal OH and 2.3 bridging OH per nm², by the number of atoms", "Clusters of 5 atoms on hydroxylated monoclinic HfO₂(-111), with 2.3 terminal OH and 2.3 bridging OH per nm², by the metal", "Clusters of 5 Nb atoms, by the substrate"], "slab": "The slab was cut from the bulk crystal, with 3 trilayers, of which the lowest is held. Water was split on it, at places that were sought with the learned potential PET-MAD and ranked in r²SCAN+rVV10. Its back has the same ending, which is held too. Its cell has 126 atoms. A terminal OH can lean over to bridge two Hf at almost no change of energy, so an adsorbate can move it. On the like face of ZrO₂ every OH is bridging.", "method": "Plane-wave PAW DFT, with a dipole correction, a 2×2 k-mesh and 0.03 eV of Gaussian smearing, from which the energies are extrapolated to none. r²SCAN+rVV10 (cutoff 570 eV) chose the structures. PBEsol (510 eV) and rev-vdW-DF2 (510 eV) relaxed those again wherever they give a value, with no wider search. All are on r²SCAN+rVV10's lattice. In the DFT code each final energy had a search for lower electronic states with collinear spins, which doesn't try every magnetic order. There is no spin–orbit, zero-point or thermal term, and no vibrations were calculated. The free atom is in each method's lowest state, which needn't be the real atom's.", "search": "The learned potentials PET-MAD-S v1.6.0 and PET-OMat-S v1.0.0 (with D3) and a third one relaxed 470 random, grown and altered starts, and any that split or came within 4.3 Å of its periodic image was dropped. r²SCAN+rVV10 at 450 eV on a 1×1 k-mesh shifted off Γ began to relax 23 of their low structures, and went on with 4, of which 3 had the full settings. A potential also chose some of the relaxations' steps, but every structure here ends on DFT's own forces (at most 0.06 eV/Å, or 0.08 in the other relaxed methods).", "definitions": "A cluster is heaped if an atom sits on top of others, or stands over 1.2 Å above one and clearly further from the slab, so an upright one counts. Any other is called flat, and can be tilted, puckered or even three-dimensional. Either may be a saddle. One under which a bond of the slab has parted counts apart, as reacted. Reactions, alloying and defects weren't searched for. But for their difference, the energies are of the lower of flat and heaped, and a positive binding is a gain.", "known_errors": "This method missed our own marks against measurements. In r²SCAN+rVV10, dimers' binding on metals had a median error of 47% (0.09 eV; always guessing the measured median gives 34%), too strong in 6 of 14, with the right sign in 10 of 11 changes over 0.1 eV. Lone atoms' binding, nearly all on metals, had a median error of 26% (0.53 eV; always guessing the measured median gives 15%), too strong in 21 of 26, with the right sign in 48 of 62 changes over 0.1 eV. Whether the flat cluster of six is the lower gave the observed wetting in 50 of 59 pairs, and wrongly said 'wets' in 9 and 'does not wet' in 0, while guessing that metals alone are wetted gets 50. No nitride, silica or passivated face was among these. A search of twice the effort from another seed, on 25 random pairs of this sort, ended over 0.1 eV lower for 8 of 129 structures and as much higher for 1 (by at most 1.2 eV, or 11% of that one's binding against free atoms). It found 6 forms that the first hadn't, and missed 3. With a denser mesh (and a metal one layer thicker) or a wider sheet, the binding per atom of 12 clusters of four against free atoms moved by at most 0.09 eV (2%). Heaped less flat moved by at most 0.11 eV (10% of its mean size), but for one case whose new search missed the lowest heap, by 2.0 eV.", "doubts": ["Some of these results are doubtful; see the notes after them."], "note": "Its flat form's atoms differ in height by 0.9 Å, so that form isn't a level layer.", "energies_eV": {"heaped less flat, for the whole cluster (positive if flat is lower)": {"r²SCAN+rVV10": -1.23, "rev-vdW-DF2": -1.32}, "binding per atom, against lone adatoms": {"r²SCAN+rVV10": 1.81, "rev-vdW-DF2": 2.23}, "binding of the last atom, against a lone adatom": {"r²SCAN+rVV10": 2.48, "rev-vdW-DF2": 3.06}, "energy per atom over the bulk metal": {"r²SCAN+rVV10": 2.16, "rev-vdW-DF2": 2.13}, "binding per atom, against free atoms": {"r²SCAN+rVV10": 4.6, "rev-vdW-DF2": 5.22}, "binding against two clusters, of 3 and 2 atoms": {"r²SCAN+rVV10": 3.27, "rev-vdW-DF2": 3.48}}, "agreement_on_the_sign": {"heaped less flat, for the whole cluster (positive if flat is lower)": "all 2 methods agree", "binding per atom, against lone adatoms": "all 2 methods agree"}, "changes_of_form": ["In PBEsol the flat cluster reacted with the surface.", "In PBEsol the heaped cluster reacted with the surface."], "reacted_over_the_lowest_intact_in_r²SCAN+rVV10_eV": -2.6, "structures_in_r²SCAN+rVV10": {"surface_cell_ang": [[11.87, 0.0], [-4.94, 11.03]], "flat": {"shape": "planar", "raised_atoms": 0, "distances_between_neighbours_ang": [2.25, 2.35, 2.49, 2.6, 2.65, 2.79, 2.87], "each_atom's_nearest_in_the_slab_ang": ["O 2.18, O 2.19", "O 2.19", "O 2.27, O 2.35", "Hf 3.02, O 3.40, O 3.40", "O 2.17"], "heights_over_the_clean_slab's_highest_atom_but_H_ang": [0.68, 1.38, 0.71, 1.55, 0.91], "largest_move_of_a_slab_atom_but_H_ang": 0.29, "bader_charge_e": 1.08, "atoms'_Hirshfeld_moments_muB": [0.4, 0.1, 0.4, -0.3, 0.5], "moment_of_the_cell_muB": 1.0, "highest_filled_and_lowest_empty_level_on_the_mesh_from_the_vacuum_eV": [-3.75, -2.91], "binding_within_the_cluster_lifted_off_and_frozen_eV": 14.5, "binding_of_that_frozen_cluster_to_the_slab_eV": 7.25, "distance_to_its_periodic_image_ang": 7.9, "atoms_from_its_middle_ang": ["Nb -1.16 0.22 -0.37", "Nb 1.38 1.13 0.33", "Nb 1.18 -1.43 -0.34", "Nb -0.44 2.43 0.51", "Nb -0.97 -2.36 -0.14"], "nearest_slab_atoms_ang": ["O -1.63 -3.06 -2.08", "O -3.22 0.48 -1.05", "O -0.90 0.54 -2.51", "O 2.10 1.75 -1.64", "O 2.55 -3.12 -0.98", "O 1.67 -0.95 -2.59", "H 2.58 2.63 -1.35", "H -3.71 1.09 -0.49", "H 3.42 -3.20 -0.59", "Hf -0.38 -1.48 -2.89", "Hf 0.11 2.51 -2.46", "H -3.96 -1.28 -1.22", "Hf -2.91 0.96 -3.11", "O -0.93 4.42 -2.20", "O 0.75 -3.35 -3.11"]}, "heaped": {"shape": "three-dimensional", "raised_atoms": 1, "distances_between_neighbours_ang": [2.43, 2.47, 2.56, 2.64, 2.64, 2.65, 2.67, 2.84, 3.03], "each_atom's_nearest_in_the_slab_ang": ["O 2.23", "O 2.15, O 2.17", "O 2.21", "O 2.18", "O 4.38"], "heights_over_the_clean_slab's_highest_atom_but_H_ang": [1.32, 0.59, 0.74, 0.95, 2.83], "largest_move_of_a_slab_atom_but_H_ang": 1.52, "bader_charge_e": 1.07, "atoms'_Hirshfeld_moments_muB": [-0.4, -0.1, 0.1, 0.5, -0.6], "moment_of_the_cell_muB": -1.0, "highest_filled_and_lowest_empty_level_on_the_mesh_from_the_vacuum_eV": [-3.33, -2.8], "binding_within_the_cluster_lifted_off_and_frozen_eV": 16.44, "binding_of_that_frozen_cluster_to_the_slab_eV": 6.55, "distance_to_its_periodic_image_ang": 9.1, "atoms_from_its_middle_ang": ["Nb 1.20 1.60 0.03", "Nb -1.06 1.10 -0.70", "Nb 1.15 -0.97 -0.55", "Nb -1.35 -1.50 -0.34", "Nb 0.06 -0.24 1.55"], "nearest_slab_atoms_ang": ["O -0.77 1.31 -2.82", "O -2.62 2.48 -1.35", "O -1.64 -2.39 -2.31", "O 2.66 -2.43 -1.22", "O 2.04 2.45 -1.85", "H 2.57 3.29 -1.55", "O 1.72 -0.19 -3.06", "H -3.85 -0.74 -1.37", "H 3.53 -2.49 -0.82", "H -2.91 3.33 -1.00", "Hf -0.36 -0.74 -3.08", "O 0.81 -2.58 -3.15", "Hf -2.84 1.73 -3.31", "Hf 0.17 3.26 -2.84", "Hf 2.80 -2.03 -3.30"]}, "reacted": {"shape": "three-dimensional", "distances_between_neighbours_ang": [2.52, 2.52, 2.53, 2.54, 2.59, 2.67, 2.72, 2.86, 3.01], "each_atom's_nearest_in_the_slab_ang": ["H 1.89, O 2.06, O 2.11", "O 2.13, O 2.19", "H 1.95, O 2.14", "O 2.27", "H 1.97, H 1.99"], "heights_over_the_clean_slab's_highest_atom_but_H_ang": [0.99, 0.72, 1.02, 1.18, 2.99], "slab_bonds_parted": {"H–O": 2}, "largest_move_of_a_slab_atom_but_H_ang": 0.55, "bader_charge_e": 2.98, "atoms'_Hirshfeld_moments_muB": [0.0, 0.4, -0.1, 0.9, -0.4], "moment_of_the_cell_muB": 1.0, "highest_filled_and_lowest_empty_level_on_the_mesh_from_the_vacuum_eV": [-3.55, -3.01], "distance_to_its_periodic_image_ang": 7.9, "atoms_from_its_middle_ang": ["Nb -2.00 0.35 -0.40", "Nb 0.27 1.46 -0.66", "Nb -0.28 -1.48 -0.36", "Nb 1.99 -0.41 -0.20", "Nb 0.02 0.08 1.61"], "nearest_slab_atoms_ang": ["H -1.92 0.50 1.49", "H -0.42 -1.84 1.56", "O -1.64 2.17 -1.28", "O -3.10 -0.45 -2.00", "O -0.31 -1.75 -2.48", "O 0.63 2.21 -2.69", "O 3.81 -1.32 -1.21", "H 4.66 -1.46 -0.77", "Hf 1.00 0.00 -3.10", "Hf -1.51 2.47 -3.28", "O 3.00 0.63 -3.23", "O 2.11 -1.81 -3.27"]}}, "lone_adatom": {"binding_against_the_free_atom_eV": {"r²SCAN+rVV10": 2.79, "PBEsol": 3.12, "rev-vdW-DF2": 2.99}, "in_r²SCAN+rVV10": {"each_atom's_nearest_in_the_slab_ang": ["O 2.08, O 2.23"], "heights_over_the_clean_slab's_highest_atom_but_H_ang": [0.4], "largest_move_of_a_slab_atom_but_H_ang": 0.54, "bader_charge_e": 0.59, "atoms'_Hirshfeld_moments_muB": [2.5], "moment_of_the_cell_muB": 3.0, "highest_filled_and_lowest_empty_level_on_the_mesh_from_the_vacuum_eV": [-3.36, -2.05]}}, "free_atom's_unpaired_electrons": {"r²SCAN+rVV10": 5.0, "PBEsol": 5.0, "rev-vdW-DF2": 5.0, "HSE06+D3(BJ)": 5.0}, "bulk_metal_cohesive_energy_eV": {"r²SCAN+rVV10": 6.76, "PBEsol": 7.7, "rev-vdW-DF2": 7.34}, "clean_slab_in_r²SCAN+rVV10": {"band_edges_from_the_vacuum_on_a_2x2_mesh_through_Gamma_eV": [-7.01, -2.15]}, "other_runs": "Those of the lone adatom, the clean slab and the other references are in this pair's record of two atoms, and each smaller cluster's in its own.", "notes_on_the_results": {"doubts": ["With 2, 3, 4 and 5 Nb a reacted structure lies lower in r²SCAN+rVV10, so the intact ones that the energies use are only metastable.", "The program questioned the state or energy of the free atom in PBEsol (fractionally_occupied_shell) and the free atom in rev-vdW-DF2 (fractionally_occupied_shell)."]}, "run_times": ["relaxations with a learned potential, and not DFT, 5 runs (131 atoms): 2 to 46 s each on one shared H100.", "search for a cluster's structures on the learned potential PET-MAD-S v1.6.0 (131 atoms): 1,388 s on 8 vCPUs (AMD EPYC).", "search for a cluster's structures on the learned potential PET-OMat-S v1.0.0 (131 atoms): 1,021 s on 8 vCPUs (AMD EPYC).", "r²SCAN+rVV10 points of a first look at a cluster, in the DFT code, 15 runs (131 atoms): 21 to 34 s each on one H100.", "r²SCAN+rVV10 points of a first look at a cluster (first steps chosen on PET-OMat-S v1.0.0, corrected to them), in the DFT code, 5 runs (131 atoms): 33 to 42 s each on one H100.", "r²SCAN+rVV10 points of a first look at a cluster (first steps chosen on PET-MAD-S v1.6.0, corrected to them), in the DFT code, 3 runs (131 atoms): 35 to 48 s each on one H100.", "r²SCAN+rVV10 points that relax a cluster, in the DFT code, 3 runs (131 atoms): 37 to 101 s each on one H100.", "r²SCAN+rVV10 points that relax a cluster (first steps chosen on PET-OMat-S v1.0.0, corrected to them), in the DFT code (131 atoms): 40 s on one H100.", "r²SCAN+rVV10 points that relax a cluster, with the search for lower states, in the DFT code, 2 runs (131 atoms): 72 to 105 s each on one H100.", "r²SCAN+rVV10 points that relax a cluster, with the search for lower states (first steps chosen on PET-OMat-S v1.0.0, corrected to them), in the DFT code (131 atoms): 122 s on one H100.", "PBEsol points that relax a cluster, with the search for lower states, in the DFT code, 2 runs (131 atoms): 64 to 115 s each on one H100.", "rev-vdW-DF2 points that relax a cluster, with the search for lower states, in the DFT code (131 atoms): 81 s on one H100.", "r²SCAN+rVV10 single points of a cluster lifted off its slab, with the search for lower states, in the DFT code, 2 runs (5 atoms): 13 to 24 s each on one H100.", "PBEsol points that relax a cluster, with the search for lower states (first steps chosen on PET-OMat-S v1.0.0, corrected to them), in the DFT code (131 atoms): 54 s on one H100.", "rev-vdW-DF2 points that relax a cluster, with the search for lower states (first steps chosen on PET-OMat-S v1.0.0, corrected to them), in the DFT code (131 atoms): 46 s on one H100."]}